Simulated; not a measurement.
{"formula": "SrIn4Se7", "space_group": "Pmn2_1", "property": "orbital make-up of the electronic states", "method": {"name": "r²SCAN+rVV10, with Löwdin's projections of the states", "program": "our DFT code", "known_error": "In our tests on 61 crystals, our DFT code and VASP agreed within 0.05 eV on a centre and 1 point on a share nine times in ten, but another choice of orbitals often changes a share by 10 to 60% of itself, and typically moves a centre by 0.1 eV, or by 0.3 for an early metal's d and 0.7 for a metal's p."}, "notes": ["Our DFT code projects the states on free atoms' orbitals, made orthogonal by Löwdin's method, and our own script averages over energy, so counts and shares are approximate.", "A shell's centre is the mean energy of the middle 80% of its filled states, over all its element's atoms, and its marks are the means around their 10% and 90% points. Its count includes its share of the bonds, so a formally empty shell has one too.", "Energies are from the valence-band top, and states are counted down to −17 eV. A shell may have gaps between its marks, so its centre is a mean and needn't be a level. Weight in a distant band can pull a mark far out, and the centre too.", "The shares of the highest filled and the lowest empty state are means over any states that are degenerate with them. Those within 0.3 eV can differ, since a flatter band nearby can outweigh that state.", "The rest of the states lies in shells that aren't named, such as most elements' outer s, or in no orbital, as between the atoms. Most metals' empty p shells aren't projected on, so their neighbours' counts and shares take in part of that weight.", "The empty d shell of Sr is projected on for the shares, and not for the counts.", "The d shell of Sr is wide enough to take in part of the neighbours' states, so its weight in the filled states can be too high.", "These states are calculated without spin–orbit coupling, which would split In 5p and Se 4p.", "The remaining notes are on the crystal's structure and ground state.", "The gap in r²SCAN+rVV10 is typically 20 to 30% too narrow, by our tests."], "structure": {"cell": {"a": 16.389, "b": 6.832, "c": 6.509}, "sites": [["Sr", "2a", 0, 0.0889, 0], ["In", "4b", 0.1202, 0.65, 0.2747], ["In", "4b", 0.2501, 0.1706, 0.2809], ["Se", "2a", 0, 0.854, 0.4141], ["Se", "4b", 0.1072, 0.2887, 0.3776], ["Se", "4b", 0.1082, 0.7083, 0.8816], ["Se", "4b", 0.2368, 0.2042, 0.8764]], "relaxed_in": "r²SCAN+rVV10", "starting_structure": "a guess, made by putting other elements into a known structure and scaling its cell"}, "values": {"filled_shells": {"In 5s": {"electrons_per_atom": 1.0, "centre_eV": -5.74, "lower_mark_eV": -12.4, "upper_mark_eV": -3.5}, "In 5p": {"electrons_per_atom": 1.6, "centre_eV": null, "lower_mark_eV": null, "upper_mark_eV": -1.2}, "Se 4p": {"electrons_per_atom": 4.6, "centre_eV": -1.88, "lower_mark_eV": -4.6, "upper_mark_eV": -0.5}}, "shares_within_0.3_eV_of_the_valence_band_top_percent": {"Se 4p": 90, "Sr 4d": 3, "In 5p": 3, "In 5s": 1, "the rest": 3}, "shares_within_0.3_eV_of_the_conduction_band_bottom_percent": {"In 5s": 33, "Se 4p": 32, "In 5p": 2, "Sr 4d": 1, "the rest": 32}, "shares_of_the_highest_filled_state_percent": {"Se 4p": 92, "Sr 4d": 3, "In 5p": 2, "the rest": 4}, "shares_of_the_lowest_empty_state_percent": {"In 5s": 33, "Se 4p": 27, "In 5p": 1, "Sr 4d": 1, "the rest": 38}}, "ground_state": {"method": "r²SCAN+rVV10", "program": "our DFT code", "energy_above_hull_meV_per_atom": 67, "magnetic_order": "none"}, "notes_on_the_results": {"notes": ["Part of In 5p lies far down, among the s bands, which pull its lower mark down to −12.3 eV, and can pull its centre too, which comes out at −4.93 eV, so neither is given as a value."]}, "run_times": {"this_property": ["Our DFT code, r²SCAN+rVV10 single point with density of states, 2 runs (24 atoms, 48 k-points, 288-point k-mesh for the density of states): 3.3 to 3.9 min each on 16 vCPUs (AMD EPYC).", "Of these, the runs added for the analysis of the shells (methods run: r²SCAN+rVV10) used 53 vCPU-minutes.", "Of these, the runs added for the analysis of the band edges (methods run: r²SCAN+rVV10) used 62 vCPU-minutes.", "A calculation may also rest on runs that weren't added for it."]}}